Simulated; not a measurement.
{"material": "I4/m Nb₅Se₄(100) on Fm-3m KBr(100)", "family": "metals on semiconductors and insulators", "design": {"substrate": "KBr", "film": "Nb5Se4", "fit": 1}, "method": "One abrupt interface between two stoichiometric slabs in vacuum, at 0 K, with the film strained to the substrate. Indices are on the axes of each space group's standard setting. Each crystal was relaxed beforehand in r²SCAN+rVV10 in VASP. The learned potential PET-MAD ranked its faces and endings, and with D3 chose the arrangement, and but for magnetic metals and some other magnets set the film's thinning and inner displacements and each slab's far face, which DFT holds as they are. r²SCAN+rVV10 in our DFT code (PAW, 480 eV, dipole correction) relaxed up to 6 Å on each side of the interface, and the same atoms of each slab alone, for up to three pairs of endings. The values are those of the pair with the highest work of separation less the cost of its two cuts, which is the potential's less what the bare slabs gain in DFT. Band edges are those of the unstrained bulk crystals in HSE06, plus any spin–orbit shift from r²SCAN in VASP, lined up by the atoms' potentials in each slab's middle, and followed to the interface along any field there.", "check_against_measurements": {"summary": "The barriers were compared with published measurements on 249 pairs, whatever face was measured and with a pair's two barriers related by its measured gap, and were 0.45 eV off for electrons and 0.53 for holes (root mean square), with the largest misses on wide gaps. Their differences between two substrates under one metal beat predicting none, though for electrons only narrowly without the gaps of over 5 eV, but those between two metals on one substrate didn't: they were 0.44 eV off against 0.38, though 70% of those measured at 0.2 eV or more had the right sign. The works were compared with those of 62 pairs, mostly from liquid drops on ceramics or glass and then raised by 28% (the median by which the solid metals' calculated surface energies exceed their liquids' measured surface tensions), and were 0.76 J/m² too high on average, most of all on nitrides, SiC and diamond, and their differences were worse than predicting none (1.04 against 0.54 J/m²). The dipole is unchecked. Where two metals' barriers were calculated to differ by 0.65 eV or more, the measured difference was typically a third of that, so a ranking of metals is the calculation's, and may not hold in real contacts. The 25 electron barriers that were calculated at 0.6 eV or less, with 1.5 eV or more for holes, were 0.5 eV too low on average. About a fifth of the library was added after this comparison: most of its magnets, ordered alloys and semimetals, every crystal of over 24 atoms, and those with Pr, Nd or a noble gas. Eleven electron barriers with those metals, seven of them Cr's, were then 0.77 eV off, or 0.43 without Cr on BN, which was 2.2 eV too low. Three more were stopped unfinished.", "properties": {"electron barrier": {"bar": "missed, with an error in a change of substrate of 0.63 eV, against a bar of 0.40 and 1.31 for predicting no change", "least_change_taken_as_resolved": "0.65 eV"}, "hole barrier": {"bar": "missed, with an error in a change of substrate of 0.80 eV, against a bar of 0.40 and 1.71 for predicting no change", "least_change_taken_as_resolved": "0.8 eV"}}, "failed": {"a barrier's change between two metals on one substrate": "an error of 0.44 eV, against a bar of 0.40 and 0.38 for predicting no change", "work of separation": "an error in a change of 1.04 J/m², against a bar of 0.45 and 0.54 for predicting no change"}}, "known_limit": "Against measurements of liquid metals on crystals with a gap, this method's works of separation did worse than predicting no change. They are those of ideal, clean faces, and can be many times the measured ones, above all on diamond, SiC and nitrides. Our DFT code often warns that a k-mesh, which is shifted off Γ, lacks the crystal's symmetry. For 107 bulk crystals with that warning, the HSE06 gaps were within 0.1 eV of VASP's. Its effect on the slabs is untested.", "warnings": ["Nothing tests how far the two crystals would react in time, or whether this interface could be grown. Other faces, endings or oxygen contents can give very different values."], "caution": "Some of these results are doubtful; see the notes after them.", "substrate": {"formula": "KBr", "space_group": "Fm-3m", "lattice_lengths_A": [6.545, 6.545, 6.545], "face": "(100)", "cells_in_the_ending": 1, "outer_planes_before_relaxing": "KBr, KBr at 3.3 Å", "on_the_relaxed_bare_face": "each element's outermost atom lies at a depth of 0.0 Å for Br and 0.0 Å for K", "hse06_gap_eV": 5.52, "r2scan_rvv10_gap_without_spin_orbit_coupling_eV": 5.05, "spin_orbit_coupling_included": true, "bare_ionisation_energy_eV": 6.48, "bare_electron_affinity_eV": 0.97}, "film": {"formula": "Nb5Se4", "space_group": "I4/m", "lattice_lengths_A": [9.904, 9.904, 3.444], "face": "(100)", "cells_in_the_ending": 1, "outer_planes_before_relaxing": "Se, Nb at 0.9 Å, Nb at 1.5 Å, Se at 2.2 Å", "on_the_relaxed_bare_face": "each element's outermost atom lies at a depth of 0.0 Å for Se and 1.4 Å for Nb", "note": "The lattice lengths are the unstrained crystal's, and the bare levels the strained film's.", "bare_work_function_eV": 4.05}, "fit": "2 cells of Nb₅Se₄(100) on 3 of KBr(100), with [001] along [001], in 64.3 Å² and 90 atoms; the film is strained by −0.9% and −5.0% in the plane and +2.7% along its normal", "values": {"electron_barrier_eV": 1.81, "hole_barrier_eV": 3.71, "work_of_separation_J_per_m2": 0.19, "shortest_distance_across_A": 2.93, "interface_dipole_eV": 1.28}, "standard_errors": {}, "definitions": {"electron_barrier_eV": "The substrate's conduction edge less the Fermi level.", "hole_barrier_eV": "The Fermi level less the substrate's valence edge.", "work_of_separation_J_per_m2": "The energy to part the interface into two relaxed slabs, with the film still strained.", "shortest_distance_across_A": "The shortest distance between an atom of the substrate and one of the film.", "interface_dipole_eV": "How far joining raises the film's levels against the substrate's, from where a common vacuum level puts them."}, "search": ["the learned potential PET-MAD, with D3's dispersion, relaxed 32 placings, and has a work of separation of 0.20 J/m² for this one", "KBr ends, before relaxing and in one cell of its face, in KBr, KBr at 3.3 Å", "Nb₅Se₄ ends, before relaxing and in one cell of its face, in Se, Nb at 0.9 Å, Nb at 1.5 Å, Se at 2.2 Å"], "other_endings": [], "bonding": "shortest distance across 2.93 Å (Nb–Br, the film's atom first); contacts within 1.17 times their covalent radii and 0.7 Å of both atoms' shortest: Nb–Br 1.6 per nm² at 2.93 Å, Se–K 6.2 per nm² at 3.37–3.57 Å", "structure": {"cell_A": [[4.628, 4.628, 0.0], [-9.256, 4.628, 0.0], [0.0, 0.0, 50.4]], "symbols": "K Br K Br K Br K Br K Br K Br K Br K Br K Br K Br K Br K Br K Br K Br K Br K Br K Br K Br Se Nb Nb Se Nb Se Nb Nb Se Se Nb Nb Se Nb Se Nb Nb Se Se Nb Nb Se Nb Se Nb Nb Se Se Nb Nb Se Nb Se Nb Nb Se Se Nb Nb Se Nb Se Nb Nb Se Se Nb Nb Se Nb Se Nb Nb Se", "substrate_atoms": 36, "positions_from_the_learned_potential_A": [[-2.31, 6.94, 7.24], [-4.63, 9.25, 7.22], [-4.62, 4.64, 10.49], [-2.32, 6.94, 10.5], [-2.31, 6.94, 13.77], [-0.0, 4.63, 13.77], [-4.63, 4.63, 17.05], [-2.31, 6.94, 17.05], [-2.31, 6.92, 20.19], [4.62, 4.62, 20.48], [-4.73, 4.71, 23.56], [-2.14, 6.73, 23.26], [-6.94, 6.94, 7.24], [-0.0, 4.63, 7.22], [-9.24, 4.64, 10.49], [2.31, 2.31, 10.5], [-6.94, 6.94, 13.77], [-4.63, 4.63, 13.77], [0.0, 0.0, 17.05], [-6.94, 6.94, 17.05], [-6.95, 6.92, 20.35], [0.02, 4.6, 20.44], [-4.34, 8.94, 23.88], [2.18, 2.41, 23.6], [-2.31, 2.31, 7.24], [-4.63, 4.63, 7.22], [0.01, 4.64, 10.49], [-2.32, 2.31, 10.5], [-2.31, 2.31, 13.77], [4.63, 4.63, 13.77], [-0.0, 4.63, 17.05], [-2.31, 2.31, 17.05], [-2.29, 2.28, 20.26], [-4.61, 4.59, 20.3], [-0.04, 4.63, 24.15], [-2.82, 2.8, 25.45], [-2.88, 5.17, 43.18], [-5.19, 5.17, 41.78], [-1.12, 5.72, 41.24], [-5.3, 7.59, 40.54], [-5.77, 3.44, 39.7], [-1.5, 3.79, 39.39], [-6.01, 5.98, 38.52], [-1.36, 5.96, 37.85], [1.55, 3.06, 37.66], [-3.84, 6.13, 36.94], [1.41, 5.51, 36.8], [-5.57, 7.86, 36.07], [-0.85, 5.44, 35.37], [1.14, 3.46, 34.78], [-6.12, 6.1, 34.19], [0.92, 6.0, 33.49], [3.19, 3.73, 32.77], [-3.11, 5.4, 32.61], [0.74, 3.86, 31.89], [-5.59, 5.57, 31.73], [-0.96, 5.57, 31.01], [-5.47, 7.75, 30.2], [-5.81, 3.48, 29.85], [-1.66, 3.96, 29.0], [-5.86, 5.83, 28.35], [-1.81, 6.41, 27.76], [-4.15, 6.43, 26.41], [-5.2, 2.86, 43.18], [-2.88, 7.48, 41.78], [-3.43, 3.4, 41.24], [-7.62, 5.28, 40.54], [-3.46, 5.75, 39.7], [0.81, 6.1, 39.39], [-3.69, 8.29, 38.52], [-3.67, 3.65, 37.85], [-0.77, 0.74, 37.66], [-6.16, 3.81, 36.94], [-0.91, 3.19, 36.8], [-7.88, 5.54, 36.07], [-3.16, 3.13, 35.37], [-1.17, 1.15, 34.78], [-3.81, 8.41, 34.19], [-1.4, 3.69, 33.49], [0.87, 1.42, 32.77], [-5.43, 3.09, 32.61], [-1.57, 1.54, 31.89], [-3.28, 7.88, 31.73], [-3.27, 3.24, 31.0], [-7.77, 5.44, 30.2], [-3.51, 5.79, 29.85], [0.64, 6.27, 28.99], [-3.55, 8.16, 28.35], [-4.06, 4.04, 27.69], [-6.45, 4.11, 26.4]], "relaxed_positions_A": [[-2.31, 6.94, 7.24], [-4.63, 9.25, 7.22], [-4.62, 4.64, 10.49], [-2.32, 6.94, 10.5], [-2.31, 6.94, 13.77], [0.0, 4.63, 13.77], [-4.63, 4.63, 17.05], [-2.31, 6.94, 17.05], [-2.31, 6.92, 20.21], [4.61, 4.63, 20.45], [-4.74, 4.72, 23.59], [-2.14, 6.74, 23.27], [-6.94, 6.94, 7.24], [0.0, 4.63, 7.22], [-9.24, 4.64, 10.49], [2.31, 2.31, 10.5], [-6.94, 6.94, 13.77], [-4.63, 4.63, 13.77], [0.0, 0.0, 17.05], [-6.94, 6.94, 17.05], [-6.95, 6.94, 20.37], [0.01, 4.6, 20.39], [-4.35, 8.96, 23.9], [2.17, 2.43, 23.6], [-2.31, 2.31, 7.24], [-4.63, 4.63, 7.22], [0.01, 4.64, 10.49], [-2.32, 2.31, 10.5], [-2.31, 2.31, 13.77], [4.63, 4.63, 13.77], [0.0, 4.63, 17.05], [-2.31, 2.31, 17.05], [-2.31, 2.3, 20.29], [-4.62, 4.6, 20.3], [-0.03, 4.64, 24.23], [-2.81, 2.79, 25.38], [-2.88, 5.17, 43.17], [-5.19, 5.16, 41.78], [-1.11, 5.71, 41.23], [-5.3, 7.59, 40.53], [-5.77, 3.44, 39.7], [-1.5, 3.79, 39.38], [-6.01, 5.98, 38.52], [-1.36, 5.96, 37.84], [1.55, 3.06, 37.66], [-3.84, 6.13, 36.94], [1.41, 5.5, 36.8], [-5.57, 7.86, 36.07], [-0.84, 5.44, 35.37], [1.15, 3.46, 34.78], [-6.12, 6.1, 34.19], [0.92, 6.0, 33.49], [3.2, 3.72, 32.76], [-3.1, 5.39, 32.56], [0.73, 3.87, 31.89], [-5.61, 5.58, 31.69], [-0.96, 5.56, 30.97], [-5.49, 7.77, 30.18], [-5.82, 3.48, 29.82], [-1.64, 3.94, 28.94], [-5.84, 5.82, 28.35], [-1.8, 6.4, 27.78], [-4.15, 6.44, 26.42], [-5.2, 2.85, 43.17], [-2.88, 7.48, 41.78], [-3.43, 3.4, 41.23], [-7.62, 5.27, 40.53], [-3.46, 5.75, 39.7], [0.81, 6.1, 39.38], [-3.69, 8.29, 38.52], [-3.67, 3.64, 37.84], [-0.77, 0.74, 37.66], [-6.15, 3.81, 36.94], [-0.9, 3.19, 36.8], [-7.88, 5.54, 36.07], [-3.16, 3.13, 35.37], [-1.17, 1.14, 34.78], [-3.81, 8.41, 34.19], [-1.4, 3.68, 33.49], [0.88, 1.41, 32.76], [-5.41, 3.07, 32.56], [-1.59, 1.56, 31.89], [-3.3, 7.9, 31.69], [-3.27, 3.24, 30.96], [-7.8, 5.46, 30.19], [-3.51, 5.8, 29.82], [0.66, 6.24, 28.94], [-3.55, 8.15, 28.37], [-4.06, 4.03, 27.73], [-6.47, 4.12, 26.42]], "largest_force_eV_per_A": 0.055}, "notes_on_the_results": {"warnings": ["The joined cell has rearranged, moving an atom of Br in KBr by 1.9 Å, and another search could end elsewhere."]}, "run_times": ["structure search with the learned potential PET-MAD and D3 (90 atoms): 160 s on 16 vCPUs (AMD EPYC).", "r²SCAN+rVV10 potentials and edges of a bulk crystal in our DFT code (2 atoms): 4 s on 16 vCPUs (AMD EPYC).", "HSE06 band edges of a bulk crystal in our DFT code (2 atoms): 13 s on 16 vCPUs (Intel Xeon).", "r²SCAN+rVV10 relaxation of a slab in our DFT code, 3 runs (36 to 90 atoms): 31 to 229 s each on 16 vCPUs (AMD EPYC).", "r²SCAN+rVV10 single point of a slab in our DFT code, 3 runs (36 to 90 atoms): 46 to 181 s each on 16 vCPUs (AMD EPYC)."]}